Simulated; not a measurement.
{"series": "Reactions with HBr in the gas: oxidative addition, by its Br–H", "what_changes": "the precursor, which may be a fragment of one or the product of its earlier exchanges, and may never have been made", "about": "These values are gathered from the members' own records, and the series may have further members that aren't given here. A pair of members is compared in the methods that have both. The methods disagree on it if two put it in opposite orders, each by more than any stated margin, and it's otherwise too close to tell if one is within that margin. Signs are counted likewise. A percentage is null where the mean size is within the margin. Agreement between methods doesn't show that they're right.", "quantities": [{"quantity": "the reaction's enthalpy at 298 K, in kJ/mol", "methods_and_checks": ["Single points in def2-TZVPD in PySCF, on ωB97X-D3(BJ) structures (or in a few cases ωB97X-V's) that the learned potential OrbMol-v2 proposed, with harmonic thermal terms. Each is one reaction of free molecules in the gas, which was listed by rule, and the pair may react faster in another way. Against measurements on small molecules, ωB97M-V missed three of our five marks. Its reaction enthalpies are off by 7 kJ/mol on average (8%) in 27 cases with no transition metal, which passed, and by 20 (24%) in 14 with one, which missed. Its 16 rates of abstraction are off threefold on average, which passed. Its 12 other rates are off twentyfold, and their changes between like cases by 106%, which missed. The worst are its only two of transition metals: Ti(NMe2)4 with NH3 is ten million times too slow, for no known reason, and Fe(CO)4 with H2, which changes spin, 20,000 times too fast. Its 20 activation energies are off by 7 kJ/mol (42%), which missed. In that order CCSD(T), which lacks that Ti case, is off by 6%, 16%, elevenfold, eightfold and 21%. Four more cases have no calculated rate. Nearly all the rates are of silanes and germanes, and none is of Mo, W, Ru, Rh or Ir, nor of an exchange between centres, a silylation, an addition to an oxo or a transfer of O."], "members": [{"member": "Co(CO)2(NO) + HBr → CoHBr(CO)2(NO)", "note": "Its own record has doubts.", "ωB97M-V": -44.6, "PW6B95-D3(BJ)": -36.5, "PBE0-D3(BJ)": -38.0, "r²SCAN-D4": -65.3}, {"member": "Co(CO)3 + HBr → CoHBr(CO)3", "note": "Its own record has doubts.", "ωB97M-V": -91.5, "PW6B95-D3(BJ)": -78.9, "PBE0-D3(BJ)": -77.1, "r²SCAN-D4": -83.9}, {"member": "CoCp(CO) + HBr → CoHCpBr(CO) (Cp is cyclopentadienyl, C5H5) (CoCp(CO) as a triplet)", "note": "Its own record has doubts.", "ωB97M-V": -71.0, "PW6B95-D3(BJ)": -64.3, "PBE0-D3(BJ)": -66.6, "r²SCAN-D4": -117.9}, {"member": "Ir(C2H4)Cp + HBr → IrH(C2H4)CpBr (Cp is cyclopentadienyl, C5H5)", "note": "Its own record has doubts.", "ωB97M-V": -212.7, "PW6B95-D3(BJ)": -203.5, "PBE0-D3(BJ)": -212.3, "r²SCAN-D4": -217.0}, {"member": "Ir(EtCp) + HBr → IrH(EtCp)Br (EtCp is ethylcyclopentadienyl, C7H9) (Ir(EtCp) as a triplet)", "note": "Its own record has doubts.", "ωB97M-V": -363.8, "PW6B95-D3(BJ)": -368.0, "PBE0-D3(BJ)": -370.6, "r²SCAN-D4": -374.0}, {"member": "Ir(MeCp) + HBr → IrH(MeCp)Br (MeCp is methylcyclopentadienyl, C6H7) (Ir(MeCp) as a triplet)", "note": "Its own record has doubts.", "ωB97M-V": -362.3, "PW6B95-D3(BJ)": -366.8, "PBE0-D3(BJ)": -369.3, "r²SCAN-D4": -373.0}, {"member": "Ir(acac)(CO) + HBr → IrH(acac)Br(CO) (acac is acetylacetonate, C5H7O2)", "note": "Its own record has doubts.", "ωB97M-V": -222.6, "PW6B95-D3(BJ)": -214.8, "PBE0-D3(BJ)": -224.5, "r²SCAN-D4": -229.0}, {"member": "Ir(acac)(CO)2 + HBr → IrH(acac)Br(CO)2 (acac is acetylacetonate, C5H7O2)", "note": "Its own record has doubts.", "ωB97M-V": -66.9, "PW6B95-D3(BJ)": -52.1, "PBE0-D3(BJ)": -60.5, "r²SCAN-D4": -66.5}, {"member": "IrCp(CO) + HBr → IrHCpBr(CO) (Cp is cyclopentadienyl, C5H5) (IrCp(CO) as a triplet)", "note": "Its own record has doubts.", "ωB97M-V": -262.2, "PW6B95-D3(BJ)": -255.8, "PBE0-D3(BJ)": -260.2, "r²SCAN-D4": -254.6}, {"member": "Mo(CO)5 + HBr → MoHBr(CO)5", "note": "Its own record has doubts.", "ωB97M-V": -104.1, "PW6B95-D3(BJ)": -80.6, "PBE0-D3(BJ)": -82.4, "r²SCAN-D4": -78.2}, {"member": "MoCp(CO)(NO) + HBr → MoHCpBr(CO)(NO) (Cp is cyclopentadienyl, C5H5)", "note": "Its own record has doubts.", "ωB97M-V": -180.4, "PW6B95-D3(BJ)": -176.6, "PBE0-D3(BJ)": -181.6, "r²SCAN-D4": -186.5}, {"member": "MoCp2 + HBr → MoHCp2Br (Cp is cyclopentadienyl, C5H5) (MoCp2 as a triplet)", "note": "Its own record has doubts.", "ωB97M-V": -171.0, "PW6B95-D3(BJ)": -185.8, "PBE0-D3(BJ)": -179.6, "r²SCAN-D4": -188.2}, {"member": "Ni(CO)3 + HBr → NiHBr(CO)3", "note": "Its own record has doubts.", "ωB97M-V": -7.5, "PW6B95-D3(BJ)": 2.9, "PBE0-D3(BJ)": 0.8, "r²SCAN-D4": -5.0}, {"member": "NiCl2 + HBr → NiHBrCl2 (NiCl2 as a triplet)", "note": "Its own record has doubts.", "ωB97M-V": 181.3, "PW6B95-D3(BJ)": 165.7, "PBE0-D3(BJ)": 163.3, "r²SCAN-D4": 129.3}, {"member": "Pt(CH2CHCH2)2 + HBr → PtH(CH2CHCH2)2Br", "note": "Its own record has doubts.", "ωB97M-V": -4.9, "PW6B95-D3(BJ)": -5.1, "PBE0-D3(BJ)": -13.2, "r²SCAN-D4": -22.1}, {"member": "Pt(CH3)2 + HBr → PtH(CH3)2Br", "note": "Its own record has doubts.", "ωB97M-V": -113.0, "PBE0-D3(BJ)": -117.3, "r²SCAN-D4": -128.3}, {"member": "Pt(CH3)2(CO) + HBr → PtH(CH3)2Br(CO)", "note": "Its own record has doubts.", "ωB97M-V": -66.1, "PBE0-D3(BJ)": -64.7, "r²SCAN-D4": -71.4}, {"member": "Pt(CH3)2(CO)2 + HBr → PtH(CH3)2Br(CO)2", "note": "Its own record has doubts.", "ωB97M-V": -3.9, "PW6B95-D3(BJ)": 5.4, "PBE0-D3(BJ)": -0.4, "r²SCAN-D4": -5.5}, {"member": "Pt(CH3)2(cod) + HBr → PtH(CH3)2(cod)Br (cod is 1,5-cyclooctadiene, C8H12)", "note": "Its own record has doubts.", "ωB97M-V": -32.7, "PW6B95-D3(BJ)": -27.0, "PBE0-D3(BJ)": -28.1, "r²SCAN-D4": -33.1}, {"member": "PtCl2(CO) + HBr → PtHBrCl2(CO)", "note": "Its own record has doubts.", "ωB97M-V": -20.3, "PW6B95-D3(BJ)": -19.9, "PBE0-D3(BJ)": -27.4, "r²SCAN-D4": -39.0}, {"member": "PtCl2(CO)2 + HBr → PtHBrCl2(CO)2", "note": "Its own record has doubts.", "ωB97M-V": 86.7, "PW6B95-D3(BJ)": 95.4, "PBE0-D3(BJ)": 92.2, "r²SCAN-D4": 89.2}, {"member": "Rh(C2H4)(acac) + HBr → RhH(C2H4)(acac)Br (acac is acetylacetonate, C5H7O2)", "note": "Its own record has doubts.", "ωB97M-V": -133.0, "PW6B95-D3(BJ)": -131.5, "PBE0-D3(BJ)": -140.0, "r²SCAN-D4": -163.9}, {"member": "Rh(C2H4)2(acac) + HBr → RhH(C2H4)2(acac)Br (acac is acetylacetonate, C5H7O2)", "note": "Its own record has doubts.", "ωB97M-V": -29.2, "PW6B95-D3(BJ)": -18.6, "PBE0-D3(BJ)": -21.4, "r²SCAN-D4": -31.0}, {"member": "Rh(C2H4)Cp + HBr → RhH(C2H4)CpBr (Cp is cyclopentadienyl, C5H5)", "note": "Its own record has doubts.", "ωB97M-V": -153.6, "PW6B95-D3(BJ)": -150.1, "PBE0-D3(BJ)": -158.4, "r²SCAN-D4": -174.4}, {"member": "Rh(CH2CHCH2)(CO) + HBr → RhH(CH2CHCH2)Br(CO)", "note": "Its own record has doubts.", "ωB97M-V": -127.4, "PW6B95-D3(BJ)": -117.7, "PBE0-D3(BJ)": -127.2, "r²SCAN-D4": -143.9}, {"member": "Rh(CH2CHCH2)(CO)2 + HBr → RhH(CH2CHCH2)Br(CO)2", "note": "Its own record has doubts.", "ωB97M-V": -50.8, "PW6B95-D3(BJ)": -38.3, "PBE0-D3(BJ)": -43.8, "r²SCAN-D4": -51.3}, {"member": "Rh(EtCp) + HBr → RhH(EtCp)Br (EtCp is ethylcyclopentadienyl, C7H9) (Rh(EtCp) as a triplet)", "note": "Its own record has doubts.", "ωB97M-V": -209.2, "PW6B95-D3(BJ)": -217.7, "PBE0-D3(BJ)": -225.8, "r²SCAN-D4": -265.4}, {"member": "Rh(EtCp)(CO) + HBr → RhH(EtCp)Br(CO) (EtCp is ethylcyclopentadienyl, C7H9)", "note": "Its own record has doubts.", "ωB97M-V": -192.2, "PW6B95-D3(BJ)": -186.7, "PBE0-D3(BJ)": -195.5, "r²SCAN-D4": -208.1}, {"member": "Rh(Me-amd)(CO) + HBr → RhH(Me-amd)Br(CO) (Me-amd is N,N'-dimethylacetamidinate, C4H9N2)", "note": "Its own record has doubts.", "ωB97M-V": -156.1, "PW6B95-D3(BJ)": -152.7, "PBE0-D3(BJ)": -163.1, "r²SCAN-D4": -181.8}, {"member": "Rh(Me-amd)(CO)2 + HBr → RhH(Me-amd)Br(CO)2 (Me-amd is N,N'-dimethylacetamidinate, C4H9N2)", "note": "Its own record has doubts.", "ωB97M-V": -48.0, "PW6B95-D3(BJ)": -36.8, "PBE0-D3(BJ)": -42.4, "r²SCAN-D4": -54.0}, {"member": "Rh(MeCp) + HBr → RhH(MeCp)Br (MeCp is methylcyclopentadienyl, C6H7) (Rh(MeCp) as a triplet)", "note": "Its own record has doubts.", "ωB97M-V": -206.8, "PW6B95-D3(BJ)": -215.2, "PBE0-D3(BJ)": -223.4, "r²SCAN-D4": -264.0}, {"member": "Rh(acac) + HBr → RhH(acac)Br (acac is acetylacetonate, C5H7O2) (Rh(acac) as a triplet)", "note": "Its own record has doubts.", "ωB97M-V": -163.1, "PW6B95-D3(BJ)": -174.9, "PBE0-D3(BJ)": -179.9, "r²SCAN-D4": -225.1}, {"member": "Rh(acac)(CO) + HBr → RhH(acac)Br(CO) (acac is acetylacetonate, C5H7O2)", "note": "Its own record has doubts.", "ωB97M-V": -137.9, "PW6B95-D3(BJ)": -134.0, "PBE0-D3(BJ)": -144.0, "r²SCAN-D4": -164.6}, {"member": "RhCl(CO) + HBr → RhHBrCl(CO) (RhCl(CO) as a triplet)", "note": "Its own record has doubts.", "ωB97M-V": -98.0, "PW6B95-D3(BJ)": -109.5, "PBE0-D3(BJ)": -115.7, "r²SCAN-D4": -152.4}, {"member": "RhCl(CO)2 + HBr → RhHBrCl(CO)2", "note": "Its own record has doubts.", "ωB97M-V": -61.8, "PW6B95-D3(BJ)": -49.6, "PBE0-D3(BJ)": -50.0, "r²SCAN-D4": -53.8}, {"member": "RhCl(PF3) + HBr → RhHBrCl(PF3) (RhCl(PF3) as a triplet)", "note": "Its own record has doubts.", "ωB97M-V": -128.5, "PW6B95-D3(BJ)": -136.4, "PBE0-D3(BJ)": -142.0, "r²SCAN-D4": -178.4}, {"member": "RhCl3 + HBr → RhHBrCl3 (RhHBrCl3 as a triplet)", "note": "Its own record has doubts.", "ωB97M-V": 40.8, "PW6B95-D3(BJ)": 16.6, "PBE0-D3(BJ)": 5.3, "r²SCAN-D4": -18.8}, {"member": "RhCp + HBr → RhHCpBr (Cp is cyclopentadienyl, C5H5) (RhCp as a triplet)", "note": "Its own record has doubts.", "ωB97M-V": -192.0, "PW6B95-D3(BJ)": -201.4, "PBE0-D3(BJ)": -209.0, "r²SCAN-D4": -249.9}, {"member": "RhCp(CO) + HBr → RhHCpBr(CO) (Cp is cyclopentadienyl, C5H5)", "note": "Its own record has doubts.", "ωB97M-V": -182.6, "PW6B95-D3(BJ)": -177.2, "PBE0-D3(BJ)": -186.5, "r²SCAN-D4": -201.0}, {"member": "RhH(CO)3 + HBr → RhH2Br(CO)3", "note": "Its own record has doubts.", "ωB97M-V": -64.0, "PW6B95-D3(BJ)": -48.6, "PBE0-D3(BJ)": -55.9, "r²SCAN-D4": -64.6}, {"member": "Ru(C2H5)Cp(CO) + HBr → RuH(C2H5)CpBr(CO) (Cp is cyclopentadienyl, C5H5)", "note": "Its own record has doubts.", "ωB97M-V": -61.1, "PW6B95-D3(BJ)": -58.5, "PBE0-D3(BJ)": -64.5, "r²SCAN-D4": -75.1}, {"member": "Ru(C6H6) + HBr → RuH(C6H6)Br (C6H6 is benzene, C6H6) (Ru(C6H6) as a triplet)", "note": "Its own record has doubts.", "ωB97M-V": -237.2, "PW6B95-D3(BJ)": -240.3, "PBE0-D3(BJ)": -243.2, "r²SCAN-D4": -271.8}, {"member": "Ru(CH2CHCHCH2)(CO)2 + HBr → RuH(CH2CHCHCH2)Br(CO)2", "note": "Its own record has doubts.", "ωB97M-V": -123.7, "PW6B95-D3(BJ)": -113.4, "PBE0-D3(BJ)": -114.3, "r²SCAN-D4": -119.6}, {"member": "Ru(CH3)Cp(CO) + HBr → RuH(CH3)CpBr(CO) (Cp is cyclopentadienyl, C5H5)", "note": "Its own record has doubts.", "ωB97M-V": -117.5, "PW6B95-D3(BJ)": -114.7, "PBE0-D3(BJ)": -124.6, "r²SCAN-D4": -133.0}, {"member": "Ru(CO)3 + HBr → RuHBr(CO)3", "note": "Its own record has doubts.", "ωB97M-V": -234.7, "PW6B95-D3(BJ)": -218.1, "PBE0-D3(BJ)": -222.0, "r²SCAN-D4": -226.2}, {"member": "Ru(CO)4 + HBr → RuHBr(CO)4", "note": "Its own record has doubts.", "ωB97M-V": -173.6, "PW6B95-D3(BJ)": -146.1, "PBE0-D3(BJ)": -150.6, "r²SCAN-D4": -150.8}, {"member": "Ru(PhEt) + HBr → RuH(PhEt)Br (PhEt is ethylbenzene, C8H10) (Ru(PhEt) as a triplet)", "note": "Its own record has doubts.", "ωB97M-V": -249.7, "PW6B95-D3(BJ)": -253.3, "PBE0-D3(BJ)": -254.6, "r²SCAN-D4": -280.6}, {"member": "Ru(chd)(CO)2 + HBr → RuH(chd)Br(CO)2 (chd is 1,3-cyclohexadiene, C6H8)", "note": "Its own record has doubts.", "ωB97M-V": -132.4, "PW6B95-D3(BJ)": -120.9, "PBE0-D3(BJ)": -121.7, "r²SCAN-D4": -122.5}, {"member": "Ru(cymene) + HBr → RuH(cymene)Br (cymene is p-cymene, C10H14) (Ru(cymene) as a triplet)", "note": "Its own record has doubts.", "ωB97M-V": -258.2, "PW6B95-D3(BJ)": -260.8, "PBE0-D3(BJ)": -263.6, "r²SCAN-D4": -289.3}, {"member": "Ru(dmbd)(CO)2 + HBr → RuH(dmbd)Br(CO)2 (dmbd is 2,3-dimethylbutadiene, C6H10)", "note": "Its own record has doubts.", "ωB97M-V": -136.9, "PW6B95-D3(BJ)": -123.6, "PBE0-D3(BJ)": -124.5, "r²SCAN-D4": -126.4}, {"member": "TaHCp2 + HBr → TaH2Cp2Br (Cp is cyclopentadienyl, C5H5) (TaHCp2 as a triplet)", "note": "Its own record has doubts.", "ωB97M-V": -203.0, "PW6B95-D3(BJ)": -216.1, "PBE0-D3(BJ)": -206.2, "r²SCAN-D4": -203.9}, {"member": "W(CO)5 + HBr → WHBr(CO)5", "note": "Its own record has doubts.", "ωB97M-V": -140.5, "PW6B95-D3(BJ)": -112.8, "PBE0-D3(BJ)": -113.4, "r²SCAN-D4": -104.0}, {"member": "WCp2 + HBr → WHCp2Br (Cp is cyclopentadienyl, C5H5) (WCp2 as a triplet)", "note": "Its own record has doubts.", "ωB97M-V": -232.1, "PW6B95-D3(BJ)": -244.5, "PBE0-D3(BJ)": -236.0, "r²SCAN-D4": -234.9}], "agreement": {"margin": 4.0, "all methods": {"on_each_member's_sign": {"agree": 50, "disagree": 2, "too_close_to_tell": 1}, "on_each_pair's_order": {"agree": 1251, "disagree": 70, "too_close_to_tell": 57}}, "PBE0-D3(BJ) against ωB97M-V": {"on_each_member's_sign": {"agree": 51, "disagree": 0, "too_close_to_tell": 2}, "on_each_pair's_order": {"agree": 1304, "disagree": 14, "too_close_to_tell": 60}, "mean_difference": -0.904, "mean_absolute_difference_as_percent_of_the_mean_size": 6.5, "mean_absolute_difference_in_changes_between_members_as_percent_of_their_mean_size": 11.2}, "r²SCAN-D4 against ωB97M-V": {"on_each_member's_sign": {"agree": 51, "disagree": 1, "too_close_to_tell": 1}, "on_each_pair's_order": {"agree": 1262, "disagree": 65, "too_close_to_tell": 51}, "mean_difference": -14.7, "mean_absolute_difference_as_percent_of_the_mean_size": 14.6, "mean_absolute_difference_in_changes_between_members_as_percent_of_their_mean_size": 23.0}, "PW6B95-D3(BJ) against ωB97M-V": {"on_each_member's_sign": {"agree": 49, "disagree": 0, "too_close_to_tell": 2}, "on_each_pair's_order": {"agree": 1203, "disagree": 15, "too_close_to_tell": 57}, "mean_difference": 3.5, "mean_absolute_difference_as_percent_of_the_mean_size": 6.8, "mean_absolute_difference_in_changes_between_members_as_percent_of_their_mean_size": 10.8}}}, {"quantity": "the enthalpy of the fastest path's highest saddle over the free reactants at 298 K, in kJ/mol", "methods_and_checks": ["Single points in def2-TZVPD in PySCF, on ωB97X-D3(BJ) structures (or in a few cases ωB97X-V's) that the learned potential OrbMol-v2 proposed, with harmonic thermal terms. Each is one reaction of free molecules in the gas, which was listed by rule, and the pair may react faster in another way. Against measurements on small molecules, ωB97M-V missed three of our five marks. Its reaction enthalpies are off by 7 kJ/mol on average (8%) in 27 cases with no transition metal, which passed, and by 20 (24%) in 14 with one, which missed. Its 16 rates of abstraction are off threefold on average, which passed. Its 12 other rates are off twentyfold, and their changes between like cases by 106%, which missed. The worst are its only two of transition metals: Ti(NMe2)4 with NH3 is ten million times too slow, for no known reason, and Fe(CO)4 with H2, which changes spin, 20,000 times too fast. Its 20 activation energies are off by 7 kJ/mol (42%), which missed. In that order CCSD(T), which lacks that Ti case, is off by 6%, 16%, elevenfold, eightfold and 21%. Four more cases have no calculated rate. Nearly all the rates are of silanes and germanes, and none is of Mo, W, Ru, Rh or Ir, nor of an exchange between centres, a silylation, an addition to an oxo or a transfer of O."], "members": [{"member": "Co(CO)2(NO) + HBr → CoHBr(CO)2(NO)", "note": "Its own record has doubts.", "ωB97M-V": -8.7, "PW6B95-D3(BJ)": -9.6, "PBE0-D3(BJ)": -18.2, "r²SCAN-D4": -51.8}, {"member": "Ir(acac)(CO)2 + HBr → IrH(acac)Br(CO)2 (acac is acetylacetonate, C5H7O2)", "note": "Its own record has doubts.", "ωB97M-V": 50.5, "PW6B95-D3(BJ)": 50.4, "PBE0-D3(BJ)": 38.9, "r²SCAN-D4": 26.4}, {"member": "Mo(CO)5 + HBr → MoHBr(CO)5", "note": "Its own record has doubts.", "ωB97M-V": -40.6, "PW6B95-D3(BJ)": -34.3, "PBE0-D3(BJ)": -39.4, "r²SCAN-D4": -40.7}, {"member": "MoCp2 + HBr → MoHCp2Br (Cp is cyclopentadienyl, C5H5) (MoCp2 as a triplet)", "note": "Its own record has doubts.", "ωB97M-V": -14.7, "PW6B95-D3(BJ)": -28.8, "PBE0-D3(BJ)": -35.9, "r²SCAN-D4": -48.1}, {"member": "Pt(CH2CHCH2)2 + HBr → PtH(CH2CHCH2)2Br", "note": "Its own record has doubts.", "ωB97M-V": 56.7, "PW6B95-D3(BJ)": 55.0, "PBE0-D3(BJ)": 43.5, "r²SCAN-D4": 31.5}, {"member": "Pt(CH3)2(CO) + HBr → PtH(CH3)2Br(CO)", "note": "Its own record has doubts.", "ωB97M-V": -31.2, "PW6B95-D3(BJ)": -30.9, "PBE0-D3(BJ)": -41.0, "r²SCAN-D4": -49.7}, {"member": "Pt(CH3)2(CO)2 + HBr → PtH(CH3)2Br(CO)2", "note": "Its own record has doubts.", "ωB97M-V": 107.4, "PW6B95-D3(BJ)": 105.1, "PBE0-D3(BJ)": 97.5, "r²SCAN-D4": 89.3}, {"member": "Pt(CH3)2(cod) + HBr → PtH(CH3)2(cod)Br (cod is 1,5-cyclooctadiene, C8H12)", "note": "Its own record has doubts.", "ωB97M-V": 72.6, "PW6B95-D3(BJ)": 67.8, "PBE0-D3(BJ)": 59.3, "r²SCAN-D4": 52.8}, {"member": "PtCl2(CO) + HBr → PtHBrCl2(CO)", "note": "Its own record has doubts.", "ωB97M-V": -7.3, "PW6B95-D3(BJ)": -8.5, "PBE0-D3(BJ)": -14.9, "r²SCAN-D4": -23.2}, {"member": "PtCl2(CO)2 + HBr → PtHBrCl2(CO)2", "note": "Its own record has doubts.", "ωB97M-V": 164.3, "PW6B95-D3(BJ)": 165.3, "PBE0-D3(BJ)": 158.6, "r²SCAN-D4": 155.0}, {"member": "Rh(C2H4)2(acac) + HBr → RhH(C2H4)2(acac)Br (acac is acetylacetonate, C5H7O2)", "note": "Its own record has doubts.", "ωB97M-V": 35.1, "PW6B95-D3(BJ)": 33.5, "PBE0-D3(BJ)": 23.5, "r²SCAN-D4": 4.9}, {"member": "Rh(CH2CHCH2)(CO)2 + HBr → RhH(CH2CHCH2)Br(CO)2", "note": "Its own record has doubts.", "ωB97M-V": 42.9, "PW6B95-D3(BJ)": 45.9, "PBE0-D3(BJ)": 37.2, "r²SCAN-D4": 29.5}, {"member": "Rh(Me-amd)(CO)2 + HBr → RhH(Me-amd)Br(CO)2 (Me-amd is N,N'-dimethylacetamidinate, C4H9N2)", "note": "Its own record has doubts.", "ωB97M-V": 37.5, "PW6B95-D3(BJ)": 37.5, "PBE0-D3(BJ)": 27.1, "r²SCAN-D4": 10.0}, {"member": "RhCl(CO) + HBr → RhHBrCl(CO) (RhCl(CO) as a triplet)", "note": "Its own record has doubts.", "ωB97M-V": -33.8, "PW6B95-D3(BJ)": -46.4, "PBE0-D3(BJ)": -46.9, "r²SCAN-D4": -66.2}, {"member": "RhCl(CO)2 + HBr → RhHBrCl(CO)2", "note": "Its own record has doubts.", "ωB97M-V": -31.4, "PW6B95-D3(BJ)": -33.4, "PBE0-D3(BJ)": -39.7, "r²SCAN-D4": -53.1}, {"member": "RhH(CO)3 + HBr → RhH2Br(CO)3", "note": "Its own record has doubts.", "ωB97M-V": 14.6, "PW6B95-D3(BJ)": 19.5, "PBE0-D3(BJ)": 8.1, "r²SCAN-D4": -4.4}, {"member": "Ru(C2H5)Cp(CO) + HBr → RuH(C2H5)CpBr(CO) (Cp is cyclopentadienyl, C5H5)", "note": "Its own record has doubts.", "ωB97M-V": 23.6, "PW6B95-D3(BJ)": 24.7, "PBE0-D3(BJ)": 23.9, "r²SCAN-D4": 22.7}, {"member": "W(CO)5 + HBr → WHBr(CO)5", "note": "Its own record has doubts.", "ωB97M-V": -57.7, "PW6B95-D3(BJ)": -53.8, "PBE0-D3(BJ)": -58.8, "r²SCAN-D4": -58.0}], "agreement": {"margin": 4.0, "all methods": {"on_each_member's_sign": {"agree": 17, "disagree": 1}, "on_each_pair's_order": {"agree": 132, "disagree": 8, "too_close_to_tell": 13}}, "PW6B95-D3(BJ) against ωB97M-V": {"on_each_member's_sign": {"agree": 18, "disagree": 0}, "on_each_pair's_order": {"agree": 144, "disagree": 1, "too_close_to_tell": 8}, "mean_difference": -1.16, "mean_absolute_difference_as_percent_of_the_mean_size": 7.4, "mean_absolute_difference_in_changes_between_members_as_percent_of_their_mean_size": 8.5}, "PBE0-D3(BJ) against ωB97M-V": {"on_each_member's_sign": {"agree": 18, "disagree": 0}, "on_each_pair's_order": {"agree": 140, "disagree": 1, "too_close_to_tell": 12}, "mean_difference": -8.72, "mean_absolute_difference_as_percent_of_the_mean_size": 19.3, "mean_absolute_difference_in_changes_between_members_as_percent_of_their_mean_size": 9.5}, "r²SCAN-D4 against ωB97M-V": {"on_each_member's_sign": {"agree": 17, "disagree": 1}, "on_each_pair's_order": {"agree": 133, "disagree": 8, "too_close_to_tell": 12}, "mean_difference": -19.6, "mean_absolute_difference_as_percent_of_the_mean_size": 42.5, "mean_absolute_difference_in_changes_between_members_as_percent_of_their_mean_size": 21.3}}}]}